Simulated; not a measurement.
{"formula": "Rb2H4TeO6", "space_group": "C2/c", "property": "effective masses", "method": {"name": "r²SCAN+rVV10 without spin–orbit coupling or phonons, as the bare bands' conductivity masses, averaged over each edge's carriers at 300 K", "program": "The DFT code and BoltzTraP2 26.3.1", "known_error": "We have no test on bands as narrow as its holes', whose masses depend strongly on the functional, and whose real carriers often hop as small polarons, while in our tests the electrons' masses of 12 semiconductors were 8% off HSE06's."}, "notes": ["The layers lie in the ab plane.", "A carrier's mass is the harmonic mean over directions.", "The distance to the next band is the least at one k-point, among the states within 0.1 eV of the edge.", "A density-of-states mass gives the effective density of states at 300 K, and can lie under the conductivity mass where a band isn't parabolic.", "Values are capped at 50 mₑ. A heavier mass is only rough, and the interpolation's noise can make it far too light.", "Coordinates of k are in the reciprocal axes of the conventional cell.", "The remaining notes are on the crystal's structure and ground state.", "The gap in r²SCAN+rVV10 is typically 20 to 30% too narrow, by our tests."], "values": {"electron_mass_mₑ": 0.56, "electron_masses_by_direction_mₑ": {"at 8° from the normal to the ab plane": 0.5, "at 8° from a": 0.58, "along b": 0.61}, "electron_mass_within_layers_mₑ": 0.59, "electron_density_of_states_mass_mₑ": 0.55, "effective_density_of_conduction_states_at_300_K_per_cm3": 1e+19, "conduction_bottom_at": "Γ", "distance_to_the_next_conduction_band_eV": 1.41, "hole_mass_mₑ": "over 50", "hole_masses_by_direction_mₑ": {"along [10−1]": 42, "along b": 46, "at 16° from [101]": "over 50"}, "hole_mass_within_layers_mₑ": "over 50", "hole_density_of_states_mass_mₑ": 24, "effective_density_of_valence_states_at_300_K_per_cm3": 2.9e+21, "valence_top_at": "near k = (0.02, 0, 0.23)", "distance_to_the_next_valence_band_eV": 0.0}, "structure": {"cell": {"a": 6.844, "b": 11.719, "c": 9.011, "beta": 96.8}, "sites": [["Rb", "4e", 0, 0.1361, 0.25], ["Rb", "4e", 0, 0.8037, 0.25], ["H", "8f", 0.0434, 0.3722, 0.0261], ["H", "8f", 0.2136, 0.4549, 0.4823], ["Te", "4e", 0, 0.4795, 0.25], ["O", "8f", 0.0991, 0.3543, 0.1308], ["O", "8f", 0.1054, 0.4122, 0.6291], ["O", "8f", 0.2476, 0.0316, 0.6199]], "relaxed_in": "r²SCAN+rVV10", "starting_structure": "a guess, made by putting other elements into another crystal's structure, and relaxing or resizing it with learned potentials"}, "ground_state": {"method": "r²SCAN+rVV10", "program": "dft", "energy_above_hull_meV_per_atom": 0, "magnetic_order": "none"}, "notes_on_the_results": {"notes": ["The valence band comes within 0.02 eV of its top at Γ too.", "Holes, whose edge lies at a point near k = (0.02, 0, 0.23): 41.9 mₑ along [10−1], 45.6 along b and 120 at 16° from [101], with a harmonic mean of 56. Within the layers the mass runs from 45.5 mₑ along b to 67 along a, with a harmonic mean of 54, or 47.7 with the heavier counted as 50. Their band comes within 0.02 eV of that edge at Γ, where the gap counts as direct. Their density-of-states mass, with all bands and valleys, is 23.6 mₑ. At the edge's own wavevector, the next band lies 0.04 eV lower. Among the states within 0.1 eV of the edge, that vertical distance falls to zero."]}, "run_times": {"this_property": ["r²SCAN+rVV10 single point with band energies, 5 runs (26 atoms, 30 k-points): from 8 s (bands at 96 k-points) to 49 s (bands at 320 k-points) on 16 vCPUs, summing to 1.9 min.", "r²SCAN+rVV10 single point with band energies (26 atoms, 30 k-points, bands at 1 k-point): 16 s on 4 vCPUs (Intel Xeon).", "BoltzTraP2, band interpolation and Boltzmann transport (26 atoms, 7 bands, 239 irreducible k-points): 3 s on 4 vCPUs (AMD EPYC).", "Together these used 32 vCPU-minutes."]}}